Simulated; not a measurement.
{"series": "Ordered monolayers: R = butyl; bare Cu(110); 4.46 molecules per nm²", "what_changes": "the head", "about": "These values are gathered from the members' own records, and the series may have further members that aren't given here. A pair of members is compared in the methods that have both. The methods disagree on it if two put it in opposite orders, each by more than any stated margin, and it's otherwise too close to tell if one is within that margin. Signs are counted likewise. A percentage is null where the mean size is within the margin. Agreement between methods doesn't show that they're right.", "quantities": [{"quantity": "the energy of the equation, per molecule, in eV", "methods_and_checks": ["Plane-wave PAW DFT in VASP 6.6.1, at 0 K with no vibrations. rev-vdW-DF2 relaxed the structures, and r²SCAN+rVV10, optB88-vdW and BEEF-vdW are single points on those. This slab is thin: in single points with six more planes, two layers bound about 0.05 eV (2 to 5%) more weakly, and their changes of work function were up to 0.1 eV more negative, which is a third of the smaller. These calculations missed our marks against measured monolayers, as their changes of work function are off by 69 to 87%, mostly too negative, and their energies are unchecked. A second, harder search of 55 random layers found a packing over 0.1 eV lower for 3 of them, by up to 0.3 eV (16%). It moved their changes of work function, which depend strongly on the packing, by about 0.14 eV (12%) on average, and by up to 1.6 eV."], "members": [{"member": "R–COOH → RCOO* + ½ H₂", "rev-vdW-DF2": -1.43, "r²SCAN+rVV10": -1.7, "optB88-vdW": -1.65, "BEEF-vdW": -1.2}, {"member": "R–NH₂ → RNH₂*", "rev-vdW-DF2": -1.04, "r²SCAN+rVV10": -1.2, "optB88-vdW": -1.18, "BEEF-vdW": -0.7}, {"member": "R–PO(OH)₂ → RPO₃H* + ½ H₂", "rev-vdW-DF2": -2.23, "r²SCAN+rVV10": -2.62, "optB88-vdW": -2.49, "BEEF-vdW": -1.66}, {"member": "R–SH → RS* + ½ H₂", "rev-vdW-DF2": -1.79, "r²SCAN+rVV10": -2.03, "optB88-vdW": -1.92, "BEEF-vdW": -1.37}], "agreement": {"margin": 0.1, "all methods": {"on_each_member's_sign": {"agree": 4, "disagree": 0}, "on_each_pair's_order": {"agree": 6, "disagree": 0}}, "r²SCAN+rVV10 against rev-vdW-DF2": {"on_each_member's_sign": {"agree": 4, "disagree": 0}, "on_each_pair's_order": {"agree": 6, "disagree": 0}, "mean_difference": -0.265, "mean_absolute_difference_as_percent_of_the_mean_size": 16.3, "mean_absolute_difference_in_changes_between_members_as_percent_of_their_mean_size": 18.3}, "optB88-vdW against rev-vdW-DF2": {"on_each_member's_sign": {"agree": 4, "disagree": 0}, "on_each_pair's_order": {"agree": 6, "disagree": 0}, "mean_difference": -0.188, "mean_absolute_difference_as_percent_of_the_mean_size": 11.6, "mean_absolute_difference_in_changes_between_members_as_percent_of_their_mean_size": 12.0}, "BEEF-vdW against rev-vdW-DF2": {"on_each_member's_sign": {"agree": 4, "disagree": 0}, "on_each_pair's_order": {"agree": 6, "disagree": 0}, "mean_difference": 0.39, "mean_absolute_difference_as_percent_of_the_mean_size": 24.0, "mean_absolute_difference_in_changes_between_members_as_percent_of_their_mean_size": 28.0}}}, {"quantity": "the change of work function, in eV", "methods_and_checks": ["Plane-wave PAW DFT in VASP 6.6.1, at 0 K with no vibrations. rev-vdW-DF2 relaxed the structures, and r²SCAN+rVV10, optB88-vdW and BEEF-vdW are single points on those. This slab is thin: in single points with six more planes, two layers bound about 0.05 eV (2 to 5%) more weakly, and their changes of work function were up to 0.1 eV more negative, which is a third of the smaller. These calculations missed our marks against measured monolayers, as their changes of work function are off by 69 to 87%, mostly too negative, and their energies are unchecked. A second, harder search of 55 random layers found a packing over 0.1 eV lower for 3 of them, by up to 0.3 eV (16%). It moved their changes of work function, which depend strongly on the packing, by about 0.14 eV (12%) on average, and by up to 1.6 eV."], "members": [{"member": "R–COOH → RCOO* + ½ H₂", "rev-vdW-DF2": -0.35, "r²SCAN+rVV10": -0.3, "optB88-vdW": -0.31, "BEEF-vdW": -0.15}, {"member": "R–NH₂ → RNH₂*", "rev-vdW-DF2": -2.48, "r²SCAN+rVV10": -2.52, "optB88-vdW": -2.5, "BEEF-vdW": -2.41}, {"member": "R–PO(OH)₂ → RPO₃H* + ½ H₂", "rev-vdW-DF2": -0.51, "r²SCAN+rVV10": -0.47, "optB88-vdW": -0.48, "BEEF-vdW": -0.33}, {"member": "R–SH → RS* + ½ H₂", "rev-vdW-DF2": -0.47, "r²SCAN+rVV10": -0.39, "optB88-vdW": -0.42, "BEEF-vdW": -0.3}], "agreement": {"margin": 0.3, "all methods": {"on_each_member's_sign": {"agree": 2, "disagree": 0, "too_close_to_tell": 2}, "on_each_pair's_order": {"agree": 3, "disagree": 0, "too_close_to_tell": 3}}, "r²SCAN+rVV10 against rev-vdW-DF2": {"on_each_member's_sign": {"agree": 3, "disagree": 0, "too_close_to_tell": 1}, "on_each_pair's_order": {"agree": 3, "disagree": 0, "too_close_to_tell": 3}, "mean_difference": 0.0325, "mean_absolute_difference_as_percent_of_the_mean_size": 5.5, "mean_absolute_difference_in_changes_between_members_as_percent_of_their_mean_size": 5.8}, "optB88-vdW against rev-vdW-DF2": {"on_each_member's_sign": {"agree": 4, "disagree": 0}, "on_each_pair's_order": {"agree": 3, "disagree": 0, "too_close_to_tell": 3}, "mean_difference": 0.025, "mean_absolute_difference_as_percent_of_the_mean_size": 3.7, "mean_absolute_difference_in_changes_between_members_as_percent_of_their_mean_size": 3.4}, "BEEF-vdW against rev-vdW-DF2": {"on_each_member's_sign": {"agree": 2, "disagree": 0, "too_close_to_tell": 2}, "on_each_pair's_order": {"agree": 3, "disagree": 0, "too_close_to_tell": 3}, "mean_difference": 0.155, "mean_absolute_difference_as_percent_of_the_mean_size": 16.3, "mean_absolute_difference_in_changes_between_members_as_percent_of_their_mean_size": 6.2}}}]}